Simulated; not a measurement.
{"property": "binding of a point defect to a dislocation", "host": "Pt", "host_structure": "fcc", "dislocation": "1/2⟨110⟩ edge dislocation", "burgers_vector": "1/2⟨110⟩, 2.77 Å long", "line": "⟨112⟩", "glide_plane": "{111}", "defect": "interstitial Cl", "series": ["Interstitials at the 1/2⟨110⟩ edge dislocation in Pt, by defect", "Interstitial Cl at the dislocations of Pt, by dislocation", "Interstitial Cl at the 1/2⟨110⟩ edge dislocation in fcc elements, by host"], "definition": "The defect's energy in the perfect crystal less that at its best place found at the core, each over the same cell without it, so that a positive value means attraction. The defect is defined by the atoms added and removed, and may take any shape.", "cell": "A periodic cell of 744 atoms, 9.6 Å long along the line, has two straight dislocations of opposite sign. Each lies 25 Å from the nearest other, and the cell was strained to cancel its mean normal stresses across the line, which leaves shear stresses of up to 0.5 GPa. Like dislocations repeat every 43 Å on a glide plane, which makes a split or spread core narrower than a lone one. One dislocation takes the defect.", "method": "Plane-wave PAW DFT in our DFT code, at 0 K, with no vibrations or spin–orbit coupling. Every run has a cutoff of 330 eV (the middle of its fade, and below the program's default for many elements), with our DFT code's larger frozen core for Pt, and Gaussian smearing of 0.25 eV. PBEsol relaxed the structures, at its own lattice. The values in r²SCAN and RPBE are single points on those, scaled to each one's own volume. Each supercell's energy follows our DFT code's search for lower electronic states, magnetic ones included. The reference is a perfect supercell of 288 atoms with the same length along the line. Forces are under 0.02 eV/Å, with the atoms over 11 Å across the line from the defect held, on a 1×1×2 k-mesh that is shifted by a quarter step. Half-shifted meshes of 2×2×7 and 3×3×7 in the two cells, run from the same moments with no new search, change PBEsol's binding by +0.02 eV, which is added to each method's value. They also decide between places within 0.08 eV.", "search": "At the core the learned potential PET-MAD made 72 relaxations, from unlike hollows and other places and from random leaps. DFT relaxed 1 structures: the lowest of those. The perfect crystal was searched likewise, with 2 in DFT.", "known_errors": "This kind of calculation narrowly missed its check against measurements. r²SCAN gave 9 of 13 bindings within a factor of 1.5 (median error 18%), while H in Al, N in Fe, O in Ta and Ag in Al were 36 to 70% too weak. Differences between like cases had 13 of 16 signs right, but a median error of 53%, where 50% was allowed. That covers only the hosts Al, Fe, Ni, Cu, Ag, Ta and W. In a test with embedded-atom potentials, this cell bound a vacancy 16% more strongly in Al and 26% more strongly in Cu than a cell over twice as wide. In 5 DFT repeats, a line at least half as long again changed the binding by 0.015 eV (3%) on average. In 11 random cases, a search twice as wide and from another seed changed none by over 0.03 eV (3%). On nine bindings in Al, Cu, Mo and W, eight of them in smaller cells, r²SCAN in VASP differed by 0.012 eV (2%) on average, and by at most 0.035 eV (9%). On 27 in Al, Nb and Ta it differed by 0.029 eV (4%) on average, and most for Fe, whose moments differed too: by 0.12 eV (14%) in Ta, and by 0.23 eV in Nb, where our DFT code found no binding. In 58 tests of r²SCAN, PBEsol and RPBE on small cells, these settings gave forces within 0.5% of those at 600 eV with the default cores.", "binding_energy_eV": {"PBEsol": 4.04, "r²SCAN": 4.12, "RPBE": 3.71}, "agreement": "All find attraction. They span 0.41 eV, or 10% of their mean size.", "structures_in_PBEsol": {"about": "Of the main states. Atoms are given in Å from the guest, with z along the line, and at the core y normal to {111}. The crystal's nearest neighbours are 2.77 Å apart. An interstitial's clean site is the six nearest atoms of the clean cell. A Löwdin charge depends on its basis, and suits only a comparison of the two places.", "clean_core": {"atoms_unlike_the_crystal's_by_common_neighbour_analysis_in_4.80_ang_of_line": {"hcp": 6, "other": 8}}, "at_the_core": {"ang_from_the_core's_middle": 2.3, "side": "away from the extra half-plane (stretched)", "clean_site's_Voronoi_volume_percent_over_the_crystal's": 5.7, "nearest_atoms": "5 Pt at 2.33–2.50 Å", "host_atoms_that_moved_over_0.3_bonds": 2, "Lowdin_charge_e": 0.04, "moment_added_to_the_cell_muB": 0.0, "atoms": ["Cl 0.00 0.00 0.00", "Pt -0.01 2.32 -0.20", "Pt 0.27 0.01 2.37", "Pt -2.14 -0.02 -1.10", "Pt 2.18 -0.13 -1.02", "Pt 0.09 -2.46 0.41", "Pt -1.20 -2.35 -1.99", "Pt -2.52 -2.26 0.45", "Pt 1.39 -2.42 -1.99", "Pt -1.56 2.18 2.15", "Pt 3.10 0.03 1.59", "Pt -0.69 -0.03 -3.42", "Pt 1.54 2.24 2.24", "Pt 1.40 1.96 -2.62", "Pt 2.69 -2.36 0.43", "Pt -3.39 0.12 1.35", "Pt 2.99 2.21 -0.15", "Pt -1.64 2.26 -2.56", "Pt -1.18 -2.31 2.81", "Pt -3.09 2.32 -0.20", "Pt 1.43 -2.33 2.82"]}, "in_the_perfect_crystal": {"nearest_atoms": "4 Pt at 2.14 Å", "host_atoms_that_moved_over_0.3_bonds": 0, "Lowdin_charge_e": 0.32, "moment_added_to_the_cell_muB": 0.0, "atoms": ["Cl 0.00 0.00 0.00", "Pt -0.01 0.71 -2.02", "Pt 1.75 0.71 1.01", "Pt -1.76 0.70 1.00", "Pt -0.01 -2.14 0.03", "Pt -0.01 0.60 3.14", "Pt 1.37 -1.71 -2.39", "Pt 2.78 0.57 -1.58", "Pt -1.39 -1.71 -2.39", "Pt -2.79 0.57 -1.59", "Pt 2.78 -1.72 0.03", "Pt 0.00 2.86 1.58", "Pt 1.40 2.84 -0.82", "Pt -1.41 2.84 -0.82", "Pt 1.40 -1.71 2.42", "Pt -2.79 -1.72 0.03", "Pt -1.41 -1.71 2.42"]}}, "run_times": ["PBEsol relaxation of the host alone in the dipole's cell, with a search for lower electronic states, in our DFT code (744 atoms): 290 s on one H100.", "a search of a defect's sites and shapes, with the learned potential PET-MAD, 2 runs (288 to 744 atoms): 271 to 1,192 s each on 16 vCPUs (AMD EPYC 9755, Intel Xeon 6975P-C).", "PBEsol relaxation of the defect in the dipole's cell, with a search for lower electronic states, in our DFT code (745 atoms): 236 s on one H100.", "PBEsol relaxation of the host after the guest has left, in the dipole's cell, with a search for lower electronic states, in our DFT code (744 atoms): 262 s on one H100.", "PBEsol single point of the host alone in the dipole's cell, on a finer mesh, in our DFT code (744 atoms): 273 s on one H100.", "PBEsol single point of the defect in the dipole's cell, on a finer mesh, in our DFT code (745 atoms): 261 s on one H100.", "r²SCAN single point of the defect in the dipole's cell, with a search for lower electronic states, in our DFT code (745 atoms): 393 s on one H100.", "r²SCAN single point of the host alone in the dipole's cell, with a search for lower electronic states, in our DFT code (744 atoms): 395 s on one H100.", "RPBE single point of the defect in the dipole's cell, with a search for lower electronic states, in our DFT code (745 atoms): 215 s on one H100.", "RPBE single point of the host alone in the dipole's cell, with a search for lower electronic states, in our DFT code (744 atoms): 213 s on one H100.", "PBEsol relaxation of the host alone in the perfect supercell, with a search for lower electronic states, in our DFT code (288 atoms): 32 s on one H100.", "PBEsol relaxation of the defect in the perfect supercell, with a search for lower electronic states, in our DFT code, 2 runs (289 atoms): 35 s each on one H100.", "PBEsol single point of the host alone in the perfect supercell, on a finer mesh, in our DFT code (288 atoms): 36 s on one H100.", "PBEsol single point of the defect in the perfect supercell, on a finer mesh, in our DFT code (289 atoms): 31 s on one H100.", "r²SCAN single point of the defect in the perfect supercell, with a search for lower electronic states, in our DFT code (289 atoms): 52 s on one H100.", "r²SCAN single point of the host alone in the perfect supercell, with a search for lower electronic states, in our DFT code (288 atoms): 52 s on one H100.", "RPBE single point of the defect in the perfect supercell, with a search for lower electronic states, in our DFT code (289 atoms): 36 s on one H100.", "RPBE single point of the host alone in the perfect supercell, with a search for lower electronic states, in our DFT code (288 atoms): 32 s on one H100."]}